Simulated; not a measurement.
{"property": "nucleation of a metal on a surface: a small cluster, flat against heaped", "metal": "Cu", "atoms": 3, "substrate": "β-Si₃N₄(0001) with 6.0 Si–H and 6.0 NH per nm²", "series": ["Cu clusters on β-Si₃N₄(0001) with 6.0 Si–H and 6.0 NH per nm², by the number of atoms", "Clusters of 3 atoms on β-Si₃N₄(0001) with 6.0 Si–H and 6.0 NH per nm², by the metal", "Clusters of 3 Cu atoms, by the substrate"], "slab": "The slab was cut from the bulk crystal, with five atomic planes. Its lowest layers are held at the bulk's places, and their cut bonds are capped with H. Its top was annealed with the learned potential PET-MAD-S 1.6, and r²SCAN+rVV10 then chose among several forms. Its cell has 141 atoms. The crystal's own narrow channels run straight through the slab, to its held back.", "method": "Plane-wave PAW DFT, with a dipole correction, a 2×2 k-mesh and 0.03 eV of Gaussian smearing, from which the energies are extrapolated to none. r²SCAN+rVV10 (cutoff 510 eV) chose the structures. PBEsol (510 eV) and rev-vdW-DF2 (510 eV) relaxed those again wherever they give a value, with no wider search. All are on r²SCAN+rVV10's lattice. In the DFT code each final energy had a search for lower electronic states with collinear spins, which doesn't try every magnetic order. There is no spin–orbit, zero-point or thermal term, and no vibrations were calculated. The free atom is in each method's lowest state, which needn't be the real atom's.", "search": "The learned potentials PET-MAD-S v1.6.0 and PET-OMat-S v1.0.0 (with D3) and a third one relaxed 370 random, grown and altered starts, and any that split or came within 4.3 Å of its periodic image was dropped. r²SCAN+rVV10 at 450 eV on a 1×1 k-mesh shifted off Γ began to relax 17 of their low structures, and went on with 8, of which 4 had the full settings. A potential also chose some of the relaxations' steps, but every structure here ends on DFT's own forces (at most 0.06 eV/Å, or 0.08 in the other relaxed methods).", "definitions": "A cluster is heaped if an atom sits on top of others, or stands over 1.2 Å above one and clearly further from the slab, so an upright one counts. Any other is called flat, and can be tilted, puckered or even three-dimensional. Either may be a saddle. One under which a bond of the slab has parted counts apart, as reacted. Reactions, alloying and defects weren't searched for. But for their difference, the energies are of the lower of flat and heaped, and a positive binding is a gain.", "known_errors": "This method missed our own marks against measurements. In r²SCAN+rVV10, dimers' binding on metals had a median error of 47% (0.09 eV; always guessing the measured median gives 34%), too strong in 6 of 14, with the right sign in 10 of 11 changes over 0.1 eV. Lone atoms' binding, nearly all on metals, had a median error of 26% (0.53 eV; always guessing the measured median gives 15%), too strong in 21 of 26, with the right sign in 48 of 62 changes over 0.1 eV. Whether the flat cluster of six is the lower gave the observed wetting in 50 of 59 pairs, and wrongly said 'wets' in 9 and 'does not wet' in 0, while guessing that metals alone are wetted gets 50. No nitride, silica or passivated face was among these. A search of twice the effort from another seed, on 25 random pairs of this sort, ended over 0.1 eV lower for 8 of 129 structures and as much higher for 1 (by at most 1.2 eV, or 11% of that one's binding against free atoms). It found 6 forms that the first hadn't, and missed 3. With a denser mesh (and a metal one layer thicker) or a wider sheet, the binding per atom of 12 clusters of four against free atoms moved by at most 0.09 eV (2%). Heaped less flat moved by at most 0.11 eV (10% of its mean size), but for one case whose new search missed the lowest heap, by 2.0 eV.", "doubts": ["Some of these results are doubtful; see the notes after them."], "energies_eV": {"heaped less flat, for the whole cluster (positive if flat is lower)": {"r²SCAN+rVV10": -0.23, "PBEsol": -0.23, "rev-vdW-DF2": -0.28}, "binding per atom, against lone adatoms": {"r²SCAN+rVV10": 1.05, "PBEsol": 1.05, "rev-vdW-DF2": 1.11}, "binding of the last atom, against a lone adatom": {"r²SCAN+rVV10": 1.08, "PBEsol": 0.99, "rev-vdW-DF2": 1.05}, "energy per atom over the bulk metal": {"r²SCAN+rVV10": 2.19, "PBEsol": 2.08, "rev-vdW-DF2": 1.89}, "binding per atom, against free atoms": {"r²SCAN+rVV10": 1.94, "PBEsol": 1.99, "rev-vdW-DF2": 1.71}}, "agreement_on_the_sign": {"heaped less flat, for the whole cluster (positive if flat is lower)": "all 3 methods agree", "binding per atom, against lone adatoms": "all 3 methods agree"}, "changes_of_form": ["Of the flat structures that r²SCAN+rVV10 followed, 4 became heaped and 1 reacted with the surface. So the one that is given may be barely stable, or a saddle."], "reacted_over_the_lowest_intact_in_r²SCAN+rVV10_eV": -0.49, "structures_in_r²SCAN+rVV10": {"surface_cell_ang": [[13.16, 0.0], [-6.58, 11.4]], "flat": {"shape": "planar", "raised_atoms": 0, "distances_between_neighbours_ang": [2.28, 2.3, 2.41], "each_atom's_nearest_in_the_slab_ang": ["H 1.92, H 2.20", "H 1.64", "H 1.90, H 2.17"], "heights_over_the_clean_slab's_highest_atom_but_H_ang": [2.2, 1.89, 2.29], "largest_move_of_a_slab_atom_but_H_ang": 0.04, "bader_charge_e": 0.07, "atoms'_Hirshfeld_moments_muB": [0.3, 0.1, 0.3], "moment_of_the_cell_muB": 1.0, "highest_filled_and_lowest_empty_level_on_the_mesh_from_the_vacuum_eV": [-3.35, -2.62], "binding_within_the_cluster_lifted_off_and_frozen_eV": 3.96, "binding_of_that_frozen_cluster_to_the_slab_eV": 1.63, "distance_to_its_periodic_image_ang": 10.8, "atoms_from_its_middle_ang": ["Cu -1.13 0.78 0.07", "Cu 1.14 0.57 -0.24", "Cu -0.01 -1.35 0.17"], "nearest_slab_atoms_ang": ["H 2.28 1.46 -1.03", "H -0.22 -2.77 -1.07", "H -2.54 1.37 -1.08", "H 1.41 -1.27 -1.46", "H -0.08 1.92 -1.50", "H -1.88 -0.87 -1.50", "Si 3.15 1.31 -2.30", "N 1.88 -1.49 -2.36", "N 0.03 2.49 -2.36", "N -2.44 -1.08 -2.33", "Si -3.01 2.18 -2.28", "Si -0.69 -3.57 -2.29"]}, "heaped": {"shape": "planar", "raised_atoms": 1, "distances_between_neighbours_ang": [2.3, 2.31, 2.32], "each_atom's_nearest_in_the_slab_ang": ["H 2.44, H 2.54, H 2.64", "H 1.74, N 2.02", "H 3.21"], "heights_over_the_clean_slab's_highest_atom_but_H_ang": [2.46, 1.27, 3.55], "largest_move_of_a_slab_atom_but_H_ang": 0.08, "bader_charge_e": -0.02, "atoms'_Hirshfeld_moments_muB": [0.3, 0.1, 0.4], "moment_of_the_cell_muB": 1.0, "highest_filled_and_lowest_empty_level_on_the_mesh_from_the_vacuum_eV": [-3.65, -2.64], "binding_within_the_cluster_lifted_off_and_frozen_eV": 3.94, "binding_of_that_frozen_cluster_to_the_slab_eV": 1.89, "distance_to_its_periodic_image_ang": 11.3, "atoms_from_its_middle_ang": ["Cu 1.01 0.89 0.03", "Cu -0.38 -0.54 -1.16", "Cu -0.63 -0.35 1.12"], "nearest_slab_atoms_ang": ["H 0.49 -2.02 -1.37", "N -1.80 -0.29 -2.57", "H -2.34 0.41 -2.04", "H 2.07 -0.32 -1.80", "H 0.63 2.62 -1.79", "H 2.87 2.09 -1.41", "Si 0.00 -2.81 -2.59", "Si -2.80 -1.75 -2.59", "H -1.92 2.14 -1.41", "N -1.70 -3.06 -2.46", "N 0.49 0.73 -3.93", "Si -1.22 0.54 -4.03", "N 2.53 -0.70 -2.64", "N 0.46 -2.03 -4.05"]}, "reacted": {"shape": "planar", "distances_between_neighbours_ang": [2.26, 2.38, 2.41], "each_atom's_nearest_in_the_slab_ang": ["H 1.80, N 2.04", "H 1.68, Si 2.57, N 2.79", "H 1.54, Si 2.27"], "heights_over_the_clean_slab's_highest_atom_but_H_ang": [1.15, 1.81, 1.71], "slab_bonds_parted": {"H–Si": 1}, "largest_move_of_a_slab_atom_but_H_ang": 0.15, "bader_charge_e": 0.31, "atoms'_Hirshfeld_moments_muB": [0.1, 0.1, 0.3], "moment_of_the_cell_muB": 1.0, "highest_filled_and_lowest_empty_level_on_the_mesh_from_the_vacuum_eV": [-4.04, -3.32], "distance_to_its_periodic_image_ang": 10.8, "atoms_from_its_middle_ang": ["Cu -0.15 -1.25 -0.41", "Cu 1.26 0.39 0.26", "Cu -1.10 0.86 0.15"], "nearest_slab_atoms_ang": ["H -1.80 2.21 0.39", "H 2.62 1.03 -0.50", "H 0.72 -2.82 -0.52", "N -1.55 -1.86 -1.76", "H -0.07 2.52 -1.00", "Si -2.13 -0.16 -1.60", "H -2.07 -2.51 -1.17", "Si 2.07 1.82 -1.73", "N 0.38 2.07 -1.80", "Si 1.65 -2.88 -1.73", "H 3.21 -1.32 -0.94", "H -3.27 2.40 -0.97", "N 2.66 -1.50 -1.77", "Si -1.01 -2.68 -3.18", "N 0.71 -2.82 -3.18", "N -1.63 0.54 -3.15"]}}, "lone_adatom": {"binding_against_the_free_atom_eV": {"r²SCAN+rVV10": 0.89, "PBEsol": 0.94, "rev-vdW-DF2": 0.59}, "in_r²SCAN+rVV10": {"each_atom's_nearest_in_the_slab_ang": ["H 1.79, N 2.07"], "heights_over_the_clean_slab's_highest_atom_but_H_ang": [1.22], "largest_move_of_a_slab_atom_but_H_ang": 0.09, "bader_charge_e": 0.0, "atoms'_Hirshfeld_moments_muB": [0.6], "moment_of_the_cell_muB": 1.0, "highest_filled_and_lowest_empty_level_on_the_mesh_from_the_vacuum_eV": [-3.37, -1.89]}}, "free_atom's_unpaired_electrons": {"r²SCAN+rVV10": 1.0, "PBEsol": 1.0, "rev-vdW-DF2": 1.0, "HSE06+D3(BJ)": 1.0}, "bulk_metal_cohesive_energy_eV": {"r²SCAN+rVV10": 4.14, "PBEsol": 4.08, "rev-vdW-DF2": 3.6}, "clean_slab_in_r²SCAN+rVV10": {"band_edges_from_the_vacuum_on_a_3x3_mesh_through_Gamma_eV": [-5.17, -0.59]}, "other_runs": "Those of the lone adatom, the clean slab and the other references are in this pair's record of two atoms, and each smaller cluster's in its own.", "notes_on_the_results": {"doubts": ["With 3 Cu a reacted structure lies lower in r²SCAN+rVV10, so the intact ones that the energies use are only metastable."]}, "run_times": ["relaxations with a learned potential, and not DFT, 4 runs (144 atoms): 1 to 19 s each on one shared H100.", "search for a cluster's structures on the learned potential PET-MAD-S v1.6.0 (144 atoms): 845 s on 8 vCPUs (Intel Xeon).", "search for a cluster's structures on the learned potential PET-OMat-S v1.0.0 (144 atoms): 973 s on 8 vCPUs (AMD EPYC).", "r²SCAN+rVV10 points of a first look at a cluster, in the DFT code, 8 runs (144 atoms): 135 to 245 s each on 8 vCPUs (AMD EPYC 9755, Intel Xeon).", "r²SCAN+rVV10 points of a first look at a cluster (first steps chosen on PET-MAD-S v1.6.0, corrected to them), in the DFT code, 5 runs (144 atoms): 212 to 378 s each on 8 vCPUs (AMD EPYC 9755, Intel Xeon).", "r²SCAN+rVV10 points of a first look at a cluster (first steps chosen on PET-OMat-S v1.0.0, corrected to them), in the DFT code, 4 runs (144 atoms): 316 to 419 s each on 8 vCPUs (AMD EPYC 9755, Intel Xeon).", "r²SCAN+rVV10 points that relax a cluster (first steps chosen on PET-OMat-S v1.0.0, corrected to them), in the DFT code, 2 runs (144 atoms): 239 to 675 s each on 8 vCPUs (AMD EPYC 9755).", "r²SCAN+rVV10 points that relax a cluster (first steps chosen on PET-MAD-S v1.6.0, corrected to them), in the DFT code, 2 runs (144 atoms): 137 to 353 s each on 8 vCPUs (AMD EPYC).", "r²SCAN+rVV10 points that relax a cluster, in the DFT code, 4 runs (144 atoms): 434 to 1,756 s each on 8 vCPUs (AMD EPYC 9755, Intel Xeon).", "r²SCAN+rVV10 points that relax a cluster, with the search for lower states (first steps chosen on PET-OMat-S v1.0.0, corrected to them), in the DFT code (144 atoms): 386 s on 16 vCPUs (AMD EPYC).", "r²SCAN+rVV10 points that relax a cluster, with the search for lower states, in the DFT code, 2 runs (144 atoms): 1,210 to 1,341 s each on 16 vCPUs (AMD EPYC).", "r²SCAN+rVV10 points that relax a cluster, with the search for lower states (first steps chosen on PET-MAD-S v1.6.0, corrected to them), in the DFT code (144 atoms): 427 s on 16 vCPUs (AMD EPYC).", "PBEsol points that relax a cluster, with the search for lower states (first steps chosen on PET-OMat-S v1.0.0, corrected to them), in the DFT code (144 atoms): 228 s on 16 vCPUs (AMD EPYC).", "rev-vdW-DF2 points that relax a cluster, with the search for lower states (first steps chosen on PET-OMat-S v1.0.0, corrected to them), in the DFT code (144 atoms): 393 s on 16 vCPUs (AMD EPYC).", "r²SCAN+rVV10 single points of a cluster lifted off its slab, with the search for lower states, in the DFT code, 2 runs (3 atoms): 43 to 156 s each on 8 vCPUs (AMD EPYC, AMD EPYC 9755).", "PBEsol points that relax a cluster, with the search for lower states, in the DFT code (144 atoms): 702 s on 16 vCPUs (Intel Xeon).", "rev-vdW-DF2 points that relax a cluster, with the search for lower states, in the DFT code (144 atoms): 648 s on 16 vCPUs (Intel Xeon 6975P-C)."]}